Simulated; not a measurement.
{"property": "local vibrational modes of a defect", "host": "α-Al₂O₃", "formula": "Al2O3", "defect": "an interstitial H", "symbol": "H_i", "charge": "+1", "space_group_of_the_host": "R-3c", "series": ["Local modes of an interstitial atom in α-Al₂O₃", "Local modes of H_i in α-Al₂O₃, by charge", "Local modes of H_i(+1) across hosts"], "method": "Every value is calculated by DFT, and not measured, in the plane-wave PAW program VASP 6.6.1, and is in the meta-GGA r²SCAN unless it's under another method's name. The cell has 80 sites, on the lattice of r²SCAN in our DFT code, with one mean-value k-point, a cutoff of 500 eV and the PAW files Al, H_GW and O_GW_new. Its charge has a uniform background, and its forces no correction for that. Each run began with a rough one in PBEsol, from neutral atoms, whose mismatch in charge can set off a BRMIX warning there. The form and spin that it starts from were the lowest at this charge in HSE06, in a search of many sites, shapes and spins in our DFT code, on an earlier build, in which this charge is stable for some Fermi levels. That leaves out states whose carrier spreads into the host's bands. Such a search misses a lower form in about 4% of cases. r²SCAN relaxed that start, and moved the light atom (H#1) by ±0.02 Å along three axes. The other force constants began as the perfect supercell's in r²SCAN, with guessed springs for new bonds. Those that a local mode needs were then calculated, by further moves along it, until at least 95% of it lay along calculated moves. That analysis is by our own code. To compare methods, the screened hybrid HSE06 and the GGAs PBEsol and RPBE were each set to relax the defect in that cell, and to move it there along the highest of those modes, up to three (only the highest of a degenerate set), allowing for a small change in their shape. All keep that one lattice. Each method's own would change its values. A stretch's anharmonic levels solve Schrödinger's equation on r²SCAN's curve along that mode alone. That leaves out its coupling to bends, rotation and the neighbours' own motion, which matters most for H between two atoms or in a strong hydrogen bond. There is no dispersion term, spin–orbit coupling, temperature or zero-point expansion of the lattice.", "lab_check": "For modes of H, r²SCAN passed a check against 43 measured lines, mostly stretches, in Si, Ge, III–V and II–VI compounds and oxides. Taking the anharmonic fundamental where one is given, it was 3.3% off on average and 12% at worst, and its changes between defects in one host were 15% off, with the right sign in all 61 that were over 3%. Ten of those stretches have only a harmonic value, which was 5% too high on average. With the same anharmonic shifts, HSE06 was about 4% off (mostly too high), PBEsol 6% (mostly too low) and RPBE 3%. Over both H and heavier atoms, 45 isotope shifts were 4.6% off. Most of the measured lines were read in abstracts, reviews and tables, and no mode in a gap of the host's bands was among them.", "known_error": "In 95 defects in oxides, nitrides and other crystals with wide gaps, a cell of about twice this size changed local modes by 0.5% on average and 2.6% at most, but for one that relaxed otherwise. A 2×2×2 k-mesh changed those of about 120 defects by 0.2% on average and 3% at most. Harder PAW files at 950 eV changed 115 defects' modes by 0.5% on average and 7% at most. Moving every atom changed three defects' by at most 0.2%. A mode near a band's edge can count as local in one cell and not in another, and one can be missed if it's weakly localised, above all in a gap, or if it lies mostly on a displaced neighbour. Under 1,000 cm⁻¹ HSE06's values, which come from its forces, are now and then rough. ", "definitions": "A local mode here lies outside the perfect crystal's phonon bands (over 1% above their top, or in a gap and 2.5% clear of them), and has at least 30% of its kinetic energy on the light atoms and their neighbours. The defect's other atoms may have modes of their own, which are given apart, and only where they were calculated and lie over 2% above the bands. The point group is that of the atoms within about 3 Å of the defect, to 0.05 Å. Modes that it makes degenerate are given as one, at their mean, since the cell's shape and its k-points can split them, and can lower the point group too. Wavenumbers are harmonic unless they're called anharmonic, and are for each element's commonest isotope. Whether a mode shows in infrared absorption or Raman scattering isn't calculated. A light atom's force constants and own wavenumbers are with every other atom held, along its three principal axes, and aren't lines of a spectrum. Its quartiles are those of the wavenumbers among which its kinetic energy along that axis is shared once all atoms move. Inside the host's bands these are rough, since they rest mostly on the perfect crystal's force constants, and are no sharp lines. A small v is a vacancy.", "structure_in_r²SCAN": {"shape": "One H lies between the sites, with 1 O at 1.00 Å.", "point_group": "C1", "atoms_Å": {"H#1": "0.000 0.000 0.000", "O#2": "-0.592 -0.258 0.760", "O#3": "0.164 1.134 -1.282"}, "largest_force_left_eV/Å": 0.007}, "electrons_in_r²SCAN": {"net_spin_μB": 0, "least_gap_within_one_spin_at_the_k_point_eV": 8.02, "energies_of_other_net_spins_above_it_unrelaxed_eV": {"2 μB": 8.0}}, "top_of_the_host's_phonon_bands_in_r²SCAN": "877 cm⁻¹, from the force constants of a perfect cell of 190 sites. Those lack the long-range field of the longest longitudinal optical waves, which may lie higher, or in a gap. Without that field a gap among the optical bands can also close, and a mode in it then isn't listed.", "local_modes": [{"r²SCAN_wavenumber_cm⁻¹": 3131, "degeneracy": 1, "lies": "257% above the host's phonon bands", "motion": "It mainly stretches O#2–H#1.", "shares_of_its_kinetic_energy": {"H#1": 0.94, "O#2": 0.06}, "moves_for_a_longest_of_1": {"H#1": "0.62 0.21 -0.75", "O#2": "-0.04 -0.02 0.05"}, "changes_of_bonds_with_those_moves": {"H#1–O#2": 1.06}, "direction_of_H#1's_move": "41° from the c axis", "isotopes_in_r²SCAN": [{"change": "D in place of H at H#1", "wavenumber_cm⁻¹": 2280, "shift_cm⁻¹": -850.2, "ratio_of_H's_to_D's": 1.373}, {"change": "¹⁸O in place of ¹⁶O at O#2", "wavenumber_cm⁻¹": 3121, "shift_cm⁻¹": -10.1}], "anharmonic_in_r²SCAN": {"fundamental_cm⁻¹": "not given, as the stretch pulls on the neighbours too hard for one coordinate to describe it, which makes its harmonic value rough too", "change_in_O#2–H#1_in_Å_and_energy_in_eV": ["-0.271 2.832", "-0.135 0.459", "0.000 0.000", "0.135 0.220", "0.271 0.628", "0.406 1.020", "0.542 1.338"]}, "by_method_cm⁻¹": {"r²SCAN": 3131, "HSE06": 3223, "PBEsol": 2821, "RPBE": 3013}, "methods'_range_as_%_of_their_mean": 13.2}, {"r²SCAN_wavenumber_cm⁻¹": 1295, "degeneracy": 1, "lies": "48% above the host's phonon bands", "motion": "H#1 moves across its bond to O#2: a bend, or wag.", "shares_of_its_kinetic_energy": {"H#1": 0.95}, "moves_for_a_longest_of_1": {"H#1": "-0.78 0.17 -0.60"}, "direction_of_H#1's_move": "53° from the c axis", "isotopes_in_r²SCAN": [{"change": "D in place of H at H#1", "wavenumber_cm⁻¹": 949, "shift_cm⁻¹": -346.2, "ratio_of_H's_to_D's": 1.365}], "by_method_cm⁻¹": {"r²SCAN": 1295, "HSE06": 1309, "PBEsol": 1296, "RPBE": 1279}, "methods'_range_as_%_of_their_mean": 2.3}, {"r²SCAN_wavenumber_cm⁻¹": 976, "degeneracy": 1, "lies": "11% above the host's phonon bands", "motion": "H#1 moves across its bond to O#2: a bend, or wag.", "shares_of_its_kinetic_energy": {"H#1": 0.7, "O#2": 0.1}, "moves_for_a_longest_of_1": {"H#1": "0.00 0.96 0.28", "O#2": "-0.02 -0.09 -0.03"}, "direction_of_H#1's_move": "73° from the c axis", "isotopes_in_r²SCAN": [{"change": "D in place of H at H#1", "no_value": "It then mixes with other modes, or no longer counts as local."}, {"change": "¹⁸O in place of ¹⁶O at O#2", "wavenumber_cm⁻¹": 971, "shift_cm⁻¹": -5.1}], "by_method_cm⁻¹": {"r²SCAN": 976, "HSE06": 980, "PBEsol": 975, "RPBE": 954}, "methods'_range_as_%_of_their_mean": 2.7}], "light_atoms_in_r²SCAN": [{"atom": "H#1", "neighbours_Å": {"O#2": 0.997}, "nearest_N_O_or_F_that_it_faces": "O#3, at 1.72 Å from it and 2.58 Å from O#2, with an angle of 143° at the H", "principal_axes": [{"axis": "-0.62 -0.21 0.75", "force_constant_eV/Å²": 34.2, "own_wavenumber_cm⁻¹": 3038, "quartiles_cm⁻¹": [3130, 3130, 3130]}, {"axis": "-0.78 0.17 -0.60", "force_constant_eV/Å²": 5.95, "own_wavenumber_cm⁻¹": 1267, "quartiles_cm⁻¹": [1300, 1300, 1300]}, {"axis": "0.00 0.96 0.27", "force_constant_eV/Å²": 2.85, "own_wavenumber_cm⁻¹": 877, "quartiles_cm⁻¹": [810, 980, 980]}], "harmonic_zero_point_energy_saved_by_D_meV": 91}], "bonds_by_method_Å": {"H#1–O#2": {"r²SCAN": 0.997, "HSE06": 0.993, "PBEsol": 1.025, "RPBE": 1.007}, "H#1···O#3": {"r²SCAN": 1.719, "HSE06": 1.718, "PBEsol": 1.657, "RPBE": 1.706}}, "host_crystal": {"primitive_cell_Å": ["-4.7596 0.0000 0.0000", "2.3798 -4.1219 0.0000", "-2.3798 1.3740 4.3321"], "supercell_matrices": {"80 sites": [[-2, -2, 0], [-2, 0, 0], [0, 0, -2]]}}, "run_times": ["r²SCAN relaxation, force constants and local modes, in VASP, in the small cell (81 atoms): 1,608 s on 16 vCPUs (AMD EPYC).", "HSE06 relaxation and displacements, in VASP, in the small cell (81 atoms): 972 s on 16 vCPUs (Intel Xeon).", "PBEsol relaxation and displacements, in VASP, in the small cell (81 atoms): 242 s on 16 vCPUs (AMD EPYC).", "RPBE relaxation and displacements, in VASP, in the small cell (81 atoms): 317 s on 16 vCPUs (AMD EPYC).", "r²SCAN single point at another spin, in VASP, in the small cell (81 atoms): 164 s on 16 vCPUs (AMD EPYC)."]}